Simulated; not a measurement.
{"formula": "Eu(NH3)2Br2", "space_group": "C2/m", "property": "magnetic ground state among collinear orders", "method": {"name": "r²SCAN+rVV10", "program": "dft", "known_error": "On compounds whose moments are Eu's in our tests, it told rightly whether a magnet has a net moment or is an antiferromagnet in 40 of 65, gave a net moment to 25 of the 51 antiferromagnets, and gave moments to all 6 that have no magnetic order. Its competing phases and elements may have used any of our builds. Put on one zero, their energies agreed within 0.13 meV per atom in nine of ten, but about one magnetic run in fifty ended in another state."}, "notes": ["The moments are spins alone, and a site's is that within a sphere whose radius is about 0.4 of its atom's shortest bond.", "r²SCAN can make the volume of a compound of divalent Eu 5% too small.", "r²SCAN puts europium's filled 4f states too high, so the real gap may be much wider than r²SCAN's."], "caution": "Some of these results are doubtful; see the notes after them.", "structure": {"cell": {"a": 13.477, "b": 4.442, "c": 6.116, "beta": 97.37}, "sites": [["Eu", "2a", 0, 0, 0], ["N", "4i", 0.1376, 0, 0.3461], ["H", "4i", 0.2066, 0, 0.2943], ["H", "8j", 0.1351, 0.1817, 0.447], ["Br", "4i", 0.3872, 0, 0.1916]], "relaxed_in": "r²SCAN+rVV10", "starting_structure": "a guess, made by putting other elements into another crystal's structure, and relaxing or resizing it with learned potentials"}, "values": {"magnetic_order": "ferromagnetic", "kind_of_order_is_decided_in_this_method": false, "net_moment_μB_per_formula_unit": 7.0, "magnetisation_T": 0.45, "site_moments_μB": {"Eu": 6.81}, "list_of_orders": [{"order": "parallel spins", "energy_meV_per_magnetic_atom": 0}, {"order": "spins opposed in none of the Eu–Eu pairs at 4.44 Å, none at 6.12 Å and all at 7.10 Å", "energy_meV_per_magnetic_atom": 0.1}, {"order": "spins opposed in none of the Eu–Eu pairs at 4.44 Å, all at 6.12 Å and none at 7.10 Å", "energy_meV_per_magnetic_atom": 0.1}, {"order": "spins opposed in none of the Eu–Eu pairs at 4.44 Å, all at 6.12 Å and all at 7.10 Å", "energy_meV_per_magnetic_atom": 0.1}, {"order": "spins opposed in all of the Eu–Eu pairs at 4.44 Å, none at 6.12 Å and half at 7.10 Å", "energy_meV_per_magnetic_atom": 3.3}]}, "ground_state": {"method": "r²SCAN+rVV10", "program": "dft", "energy_above_hull_meV_per_atom": 0}, "notes_on_the_results": {"notes": ["By their coarse meshes of k-points, the list's energies can be several meV off.", "The magnetic order is undecided, since the lowest states are too close to rank with confidence. One of them has opposed spins and no net moment, and the values are for another.", "This is the lowest state found from 11 collinear starts. The list's distances and energies, per Eu, are from rougher runs with fewer k-points, on the structure relaxed from parallel spins. With the full k-points, and relaxed only where that promised a gain, the best other state lies 0.1 meV per Eu higher. The gap depends on the order: in r²SCAN+rVV10 and on the same k-points, another state, with opposed spins and no net moment, has a gap that is 0.07 eV wider. The list leaves out further states, from +3.3 up."]}}